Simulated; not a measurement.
{"series": "Wet etching by HF₂⁻ with NH₄⁺, with 3 further water molecules: Si(OH)₃ bound to N", "what_changes": "the group that leaves", "about": "These values are gathered from the members' own records, and the series may have further members that aren't given here. A pair of members is compared in the methods that have both. The methods disagree on it if two put it in opposite orders, each by more than any stated margin, and it's otherwise too close to tell if one is within that margin. Signs are counted likewise. A percentage is null where the mean size is within the margin. Agreement between methods doesn't show that they're right.", "quantities": [{"quantity": "the free-energy barrier at 25 °C, in kJ/mol, as the largest rise from the separate reactants, their complex or an intermediate", "methods_and_checks": ["Each cluster is a free molecule, whose name gives the bond that breaks after a dash, or as atoms 1 and 2 of its SMILES, and one step's rate isn't a film's etch rate. The functionals' values are def2-TZVPD single points by PySCF 2.15.1, in SMD water unless another continuum is named, on B3LYP-D4's structures, which a learned potential proposed, and with B3LYP-D4's vibrations. Any CCSD(T) is Psi4 1.11's DLPNO, with MP2's correction to the basis limit and ωB97M-V's solvation. The separate reactants are the cluster alone, and the etchant with its waters, each at 1 mol/L but for water, which is pure. Every method's barrier is along the path whose top is the lowest found by ωB97M-V, though it may start from a minimum beside that path, and every method's highest free energy is on that same path, which needn't be the lowest by the other methods. These calculations missed their check against measurements. ωB97M-V's barriers are 13 kJ/mol (17%) off on average for molecules in water, and order 49 of 53 clearly different pairs rightly, but its differences are about as far off as the measured ones are large. Against films' etch rates it's 27 kJ/mol (30%) off for Si, Ge and their compounds, and 44 (54%) too low for metals' oxides. It orders only 24 of 35 clear pairs of films rightly, and wrongly makes nitride faster than silica in dilute HF, and Ge slower than Si in H₂O₂.", "The etchant's parts start together, and the cost of bringing them together from a dilute bath is left out."], "members": [{"member": "Si(OH)₃–NH₂", "note": "Associative. Its zero leaves out the coming together of HF₂⁻ and NH₄⁺ from a dilute bath, whose free energy is +11 kJ/mol by ωB97M-V at 1 mol/L, from three waters round each.", "ωB97M-V": 20.4, "PBE0-D3(BJ)": 24.8, "r²SCAN-D4": 20.1, "LC-ωPBE-D3(BJ)": 21.8, "ωB97M-V in C-PCM": 23.4}, {"member": "Si(OH)₃–NHSiH₃", "note": "Associative. Its zero leaves out the coming together of HF₂⁻ and NH₄⁺ from a dilute bath, whose free energy is +11 kJ/mol by ωB97M-V at 1 mol/L, from three waters round each.", "ωB97M-V": 47.5, "PBE0-D3(BJ)": 52.5, "r²SCAN-D4": 47.1, "LC-ωPBE-D3(BJ)": 54.0, "ωB97M-V in C-PCM": 52.3}, {"member": "Si(OH)₃–N(SiH₃)₂", "note": "Associative. Its zero leaves out the coming together of HF₂⁻ and NH₄⁺ from a dilute bath, whose free energy is +11 kJ/mol by ωB97M-V at 1 mol/L, from three waters round each.", "ωB97M-V": 62.6, "PBE0-D3(BJ)": 73.0, "r²SCAN-D4": 64.7, "LC-ωPBE-D3(BJ)": 72.3, "ωB97M-V in C-PCM": 65.6}, {"member": "Si(OH)₃–NHSi(OH)₃", "note": "Associative. Its zero leaves out the coming together of HF₂⁻ and NH₄⁺ from a dilute bath, whose free energy is +11 kJ/mol by ωB97M-V at 1 mol/L, from three waters round each.", "ωB97M-V": 48.7, "PBE0-D3(BJ)": 48.0, "r²SCAN-D4": 41.2, "LC-ωPBE-D3(BJ)": 50.3}]}, {"quantity": "the path's highest free energy above the separate reactants at 25 °C, in kJ/mol", "methods_and_checks": ["Each cluster is a free molecule, whose name gives the bond that breaks after a dash, or as atoms 1 and 2 of its SMILES, and one step's rate isn't a film's etch rate. The functionals' values are def2-TZVPD single points by PySCF 2.15.1, in SMD water unless another continuum is named, on B3LYP-D4's structures, which a learned potential proposed, and with B3LYP-D4's vibrations. Any CCSD(T) is Psi4 1.11's DLPNO, with MP2's correction to the basis limit and ωB97M-V's solvation. The separate reactants are the cluster alone, and the etchant with its waters, each at 1 mol/L but for water, which is pure. Every method's barrier is along the path whose top is the lowest found by ωB97M-V, though it may start from a minimum beside that path, and every method's highest free energy is on that same path, which needn't be the lowest by the other methods. These calculations missed their check against measurements. ωB97M-V's barriers are 13 kJ/mol (17%) off on average for molecules in water, and order 49 of 53 clearly different pairs rightly, but its differences are about as far off as the measured ones are large. Against films' etch rates it's 27 kJ/mol (30%) off for Si, Ge and their compounds, and 44 (54%) too low for metals' oxides. It orders only 24 of 35 clear pairs of films rightly, and wrongly makes nitride faster than silica in dilute HF, and Ge slower than Si in H₂O₂.", "The etchant's parts start together, and the cost of bringing them together from a dilute bath is left out."], "members": [{"member": "Si(OH)₃–NH₂", "ωB97M-V": 20.4, "PBE0-D3(BJ)": 18.6, "r²SCAN-D4": 8.4, "LC-ωPBE-D3(BJ)": 20.4, "ωB97M-V in C-PCM": 23.4}, {"member": "Si(OH)₃–NHSiH₃", "ωB97M-V": 47.5, "PBE0-D3(BJ)": 52.5, "r²SCAN-D4": 47.1, "LC-ωPBE-D3(BJ)": 54.0, "ωB97M-V in C-PCM": 52.3}, {"member": "Si(OH)₃–N(SiH₃)₂", "ωB97M-V": 62.6, "PBE0-D3(BJ)": 73.0, "r²SCAN-D4": 64.7, "LC-ωPBE-D3(BJ)": 72.3, "ωB97M-V in C-PCM": 65.6}, {"member": "Si(OH)₃–NHSi(OH)₃", "ωB97M-V": 48.7, "PBE0-D3(BJ)": 46.4, "r²SCAN-D4": 38.5, "LC-ωPBE-D3(BJ)": 50.3}]}]}